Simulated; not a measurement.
{"material": "amorphous Ge₂₀Si₁₉S₄₀.₉Te₂₀.₁", "family": "chalcogenide glasses", "design": {"Ge": 20, "As": 0, "Sb": 0, "Si": 19, "Ga": 0, "chalcogens": {"S": 67, "Te": 33}}, "nominal_atomic_percent": {"Ge": 20, "Si": 19, "S": 40.87, "Te": 20.13}, "method": "One small cell of this glass, which a learned potential quenched from the melt. r²SCAN-D3 in the DFT code relaxed the atoms without spin, in a cell whose volume the potential had set, and HSE06 was run on the result. A gap lies between a cell's highest filled and lowest empty levels at Γ. The gap without tail states leaves about four orbitals per hundred atoms out of each band. The formation energy is from the elements' crystals, with no correction. The quench is many orders of magnitude faster than any real melt's, and the glass has no hydrogen or pores, so a deposited film may be denser or lighter. This composition may crystallise or unmix when it is really melted. In tests r²SCAN-D3 lowered the potential's resting cells by 20 to 75 meV/atom, so the potential's structures are approximate.", "check_against_measurements": "None of these values has been checked against measurements.", "atoms_in_the_cell": {"Ge": 16, "S": 33, "Si": 15, "Te": 16}, "shows_crystalline_order": false, "formation_energy_ev_per_atom": -0.322, "r2scan_gap_ev": 0.807, "r2scan_gap_without_tail_states_ev": 1.856, "hse06_gap_ev": 1.262, "hse06_gap_without_tail_states_ev": 2.311, "relaxation": {"converged": true, "steps": 17, "energy_change_ev": -1.758, "largest_force_left_ev_per_angstrom": 0.023}, "structure_from_the_learned_potential": {"cubic_cell_side_angstrom": 13.623, "positions_angstrom": {"Ge": [[5.862, 11.436, 13.166], [2.01, 2.878, 1.812], [10.152, 10.415, 8.71], [7.445, 2.073, 8.72], [12.998, 9.789, 11.212], [5.972, 11.552, 4.166], [1.071, 4.682, 10.308], [2.398, 11.59, 7.441], [3.402, 10.088, 10.935], [8.222, 11.326, 2.898], [5.044, 1.2, 1.759], [7.358, 3.736, 4.371], [4.02, 1.643, 6.3], [6.144, 7.741, 5.204], [1.736, 7.717, 7.607], [9.388, 11.528, 6.482]], "S": [[7.632, 4.058, 2.047], [7.799, 6.722, 9.052], [1.249, 3.122, 4.944], [2.125, 1.847, 8.548], [8.698, 3.591, 7.463], [4.527, 1.226, 10.679], [4.419, 13.149, 7.538], [0.143, 8.612, 6.282], [9.392, 0.178, 6.033], [0.867, 5.014, 12.659], [2.448, 5.641, 7.043], [12.25, 2.511, 0.107], [3.469, 4.635, 10.452], [11.717, 1.727, 10.249], [1.183, 1.49, 11.999], [12.547, 12.755, 4.722], [5.23, 3.169, 7.815], [9.675, 13.053, 2.448], [1.503, 9.819, 3.252], [5.04, 9.136, 3.486], [12.39, 1.744, 7.027], [5.672, 6.847, 0.894], [12.037, 12.841, 12.275], [12.399, 11.321, 1.519], [12.437, 8.009, 3.116], [1.754, 6.416, 3.879], [10.66, 5.381, 9.736], [11.419, 2.361, 4.022], [12.628, 5.213, 5.957], [7.651, 3.512, 10.557], [2.21, 12.152, 9.859], [10.613, 8.31, 7.654], [7.878, 7.447, 3.641]], "Si": [[11.274, 13.256, 10.315], [5.765, 5.003, 1.991], [6.529, 8.248, 2.25], [12.787, 3.139, 5.47], [3.344, 0.215, 9.255], [12.681, 1.238, 12.08], [8.668, 4.762, 9.203], [0.688, 3.057, 13.389], [11.265, 11.914, 3.234], [1.086, 5.172, 5.484], [0.62, 8.174, 4.273], [9.845, 7.305, 9.32], [3.834, 2.856, 9.432], [13.438, 9.52, 1.958], [11.341, 0.764, 5.454]], "Te": [[8.863, 12.748, 10.025], [12.419, 11.792, 8.596], [3.363, 10.991, 13.547], [6.081, 1.198, 4.262], [4.336, 3.549, 0.5], [0.717, 7.503, 9.969], [7.783, 9.823, 0.676], [6.89, 10.748, 6.54], [0.383, 8.461, 13.414], [6.757, 0.171, 0.1], [3.815, 9.261, 7.649], [5.952, 10.945, 10.625], [2.62, 0.315, 1.931], [10.262, 8.986, 11.185], [4.964, 5.142, 4.389], [10.074, 9.997, 4.385]]}}, "structure_relaxed_by_dft": {"cubic_cell_side_angstrom": 13.623, "positions_angstrom": {"Ge": [[5.985, 11.091, 13.205], [2.3, 2.973, 2.125], [10.211, 10.844, 8.863], [7.575, 2.622, 8.096], [13.362, 9.743, 11.061], [5.875, 11.605, 3.917], [1.148, 4.204, 10.697], [2.25, 11.447, 7.495], [3.592, 9.853, 11.05], [8.227, 11.495, 2.843], [4.869, 0.877, 1.79], [7.5, 3.379, 4.372], [3.679, 1.391, 6.135], [6.382, 7.477, 5.126], [1.49, 7.767, 7.673], [9.273, 11.653, 6.51]], "S": [[7.897, 3.654, 2.08], [7.667, 7.084, 9.944], [0.846, 3.212, 4.985], [2.073, 1.642, 8.609], [8.268, 4.702, 7.263], [4.765, 1.111, 10.401], [4.273, 12.935, 7.399], [13.492, 8.569, 6.256], [9.144, 0.196, 5.787], [1.06, 5.051, 12.881], [1.959, 5.589, 7.237], [12.476, 2.396, 0.358], [3.524, 4.422, 10.413], [11.78, 1.948, 10.423], [1.339, 1.767, 12.001], [12.511, 13.112, 4.571], [4.937, 3.009, 7.441], [9.736, 13.101, 2.195], [1.561, 9.87, 3.353], [5.22, 8.65, 3.381], [12.034, 1.86, 7.018], [6.177, 6.488, 0.742], [12.331, 12.924, 12.189], [12.525, 11.429, 1.491], [12.418, 8.179, 2.961], [1.591, 6.445, 3.951], [10.584, 5.732, 9.652], [10.997, 2.591, 4.042], [12.256, 5.393, 5.895], [7.732, 3.504, 10.276], [2.336, 11.991, 9.959], [9.947, 8.805, 7.913], [8.217, 7.199, 3.624]], "Si": [[11.424, 13.469, 10.314], [6.083, 4.691, 1.913], [6.823, 7.902, 2.237], [12.385, 3.313, 5.495], [3.39, 0.031, 9.227], [12.858, 1.362, 12.19], [8.51, 5.197, 9.307], [0.919, 3.113, 0.091], [11.325, 12.057, 3.144], [0.754, 5.271, 5.529], [0.505, 8.247, 4.252], [9.71, 7.666, 9.725], [3.847, 2.729, 9.27], [13.59, 9.642, 1.919], [11.089, 0.895, 5.362]], "Te": [[8.978, 12.914, 10.057], [12.481, 12.058, 8.48], [3.614, 10.261, 0.111], [5.931, 0.927, 4.245], [4.552, 3.171, 0.491], [0.308, 7.334, 9.913], [8.046, 9.697, 0.801], [6.812, 10.733, 6.221], [0.776, 8.66, 13.393], [6.782, 13.482, 0.335], [3.681, 9.135, 7.47], [6.131, 10.681, 10.675], [2.42, 0.219, 1.886], [10.592, 9.37, 11.38], [5.163, 4.865, 4.248], [10.082, 10.207, 4.368]]}}, "run_times": ["a learned potential's quench at 0.5 K/ps in LAMMPS, 4 melts to a run, 4 runs (399 to 401 atoms): 6,663 to 7,949 s each on 4 vCPUs (AMD EPYC).", "a learned potential's quench of 6 small cells in LAMMPS (80 atoms): 302 s on 4 vCPUs (AMD EPYC).", "r²SCAN-D3 relaxation, 6 runs (79 to 81 atoms): 95 to 273 s each on 16 vCPUs (AMD EPYC).", "r²SCAN-D3 single point, 6 runs (79 to 81 atoms): 10 to 16 s each on 16 vCPUs (AMD EPYC, Intel Xeon).", "HSE06 single point, 6 runs (79 to 81 atoms): 24 to 46 s each on 16 vCPUs (AMD EPYC, Intel Xeon)."]}